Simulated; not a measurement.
{"material": "amorphous Si₆₅La₂₉Al₆ oxide", "family": "silicate, aluminate and oxynitride glasses", "design": {"Al": 6, "Mg": 0, "Sr": 0, "La": 29, "Y": 0, "Sc": 0, "Ta": 0, "Ti": 0, "nitrogen": 0}, "nominal_atomic_percent": {"Si": 23.01, "La": 10.27, "Al": 2.12, "O": 64.6}, "method": "One small cell of this glass, which a learned potential quenched from the melt. r²SCAN in the DFT code relaxed the atoms without spin, in a cell whose volume the potential had set, and HSE06 was run on the result. A gap lies between a cell's highest filled and lowest empty levels at Γ, so tail and defect states count. The formation energy is from the elements' crystals and O₂ and N₂ molecules, with no correction. The quench is many orders of magnitude faster than any real melt's, and the glass has no hydrogen or pores, so a deposited film may be denser or lighter. This composition may crystallise or unmix when it is really melted.", "check_against_measurements": "None of these values has been checked against measurements.", "atoms_in_the_cell": {"Al": 2, "La": 8, "O": 53, "Si": 19}, "shows_crystalline_order": false, "formation_energy_ev_per_atom": -3.131, "r2scan_gap_ev": 4.741, "hse06_gap_ev": 6.105, "relaxation": {"converged": true, "steps": 9, "energy_change_ev": -0.113, "largest_force_left_ev_per_angstrom": 0.026}, "structure_from_the_learned_potential": {"cubic_cell_side_angstrom": 10.68, "positions_angstrom": {"Al": [[4.335, 2.533, 2.007], [3.523, 9.91, 5.974]], "La": [[9.454, 6.091, 1.568], [0.284, 1.154, 6.427], [6.154, 6.766, 10.08], [3.225, 3.132, 5.277], [4.524, 9.586, 1.749], [8.978, 9.552, 2.58], [8.753, 9.377, 9.546], [10.479, 4.621, 6.07]], "O": [[8.035, 8.796, 5.943], [1.562, 1.393, 4.399], [4.373, 3.137, 7.746], [5.985, 5.09, 8.578], [5.735, 4.201, 5.982], [6.628, 5.168, 3.697], [5.089, 0.942, 9.024], [8.321, 0.713, 6.614], [6.503, 6.733, 5.894], [1.975, 10.494, 2.092], [1.874, 7.891, 8.435], [1.49, 4.834, 4.277], [4.277, 5.885, 4.711], [10.385, 9.394, 7.851], [8.397, 3.689, 2.511], [6.961, 2.717, 7.754], [5.744, 3.45, 1.759], [10.466, 9.745, 0.682], [9.618, 2.699, 7.619], [2.567, 1.594, 8.799], [6.478, 9.912, 7.689], [7.6, 7.558, 8.303], [6.7, 10.321, 2.628], [10.265, 7.381, 3.451], [4.718, 7.933, 3.115], [3.595, 1.86, 0.594], [4.816, 1.289, 3.178], [0.601, 9.607, 4.149], [3.902, 7.532, 10.348], [1.065, 1.297, 0.129], [9.638, 2.886, 4.777], [3.258, 10.145, 4.228], [2.253, 7.502, 3.887], [3.114, 3.442, 2.871], [0.636, 4.07, 1.797], [6.038, 9.427, 10.274], [8.993, 6.263, 6.44], [8.341, 0.91, 9.226], [2.397, 5.601, 1.566], [0.253, 5.832, 10.53], [3.923, 0.88, 6.585], [9.36, 1.084, 2.816], [2.363, 9.627, 10.46], [7.23, 1.995, 4.003], [4.035, 8.261, 5.779], [4.068, 9.31, 8.448], [1.891, 9.888, 6.674], [1.487, 3.107, 6.571], [2.013, 3.757, 10.209], [6.186, 10.622, 5.18], [0.714, 7.636, 5.993], [8.399, 8.012, 0.847], [7.209, 5.493, 1.14]], "Si": [[3.829, 7.467, 4.386], [5.455, 10.056, 8.925], [5.845, 5.546, 5.056], [1.357, 4.883, 0.473], [3.012, 8.491, 9.437], [3.988, 1.587, 8.035], [8.301, 1.831, 7.927], [7.816, 7.297, 6.705], [1.836, 10.661, 3.72], [2.342, 2.168, 10.31], [0.785, 7.947, 4.373], [1.915, 4.549, 2.771], [7.264, 10.176, 6.315], [6.257, 0.745, 3.735], [5.853, 3.858, 7.604], [8.768, 2.393, 3.519], [6.907, 4.386, 2.281], [1.001, 8.656, 7.274], [1.212, 10.446, 0.63]]}}, "structure_relaxed_by_dft": {"cubic_cell_side_angstrom": 10.68, "positions_angstrom": {"Al": [[4.331, 2.539, 2.003], [3.541, 9.921, 5.974]], "La": [[9.462, 6.067, 1.592], [0.204, 1.132, 6.367], [6.168, 6.748, 10.069], [3.183, 3.105, 5.297], [4.52, 9.613, 1.73], [9.006, 9.528, 2.614], [8.776, 9.386, 9.568], [10.447, 4.614, 6.133]], "O": [[8.034, 8.816, 5.928], [1.55, 1.382, 4.405], [4.366, 3.138, 7.757], [5.952, 5.115, 8.547], [5.708, 4.221, 5.969], [6.654, 5.18, 3.707], [5.126, 0.944, 9.042], [8.279, 0.723, 6.594], [6.492, 6.751, 5.903], [1.981, 10.518, 2.103], [1.864, 7.921, 8.447], [1.501, 4.791, 4.309], [4.294, 5.919, 4.679], [10.391, 9.425, 7.841], [8.394, 3.69, 2.479], [6.951, 2.749, 7.744], [5.719, 3.489, 1.783], [10.478, 9.734, 0.709], [9.595, 2.695, 7.613], [2.6, 1.57, 8.812], [6.42, 9.89, 7.629], [7.622, 7.57, 8.294], [6.729, 10.333, 2.583], [10.266, 7.362, 3.493], [4.721, 7.964, 3.097], [3.602, 1.838, 0.598], [4.827, 1.265, 3.131], [0.61, 9.598, 4.147], [3.905, 7.537, 10.345], [1.063, 1.284, 0.117], [9.607, 2.958, 4.768], [3.267, 10.129, 4.22], [2.267, 7.505, 3.912], [3.095, 3.381, 2.901], [0.624, 4.045, 1.826], [6.072, 9.389, 10.231], [8.982, 6.279, 6.404], [8.299, 0.908, 9.208], [2.427, 5.53, 1.594], [0.283, 5.812, 10.556], [3.959, 0.878, 6.594], [9.394, 1.073, 2.898], [2.357, 9.617, 10.486], [7.221, 2.017, 3.969], [4.077, 8.28, 5.774], [4.043, 9.345, 8.468], [1.901, 9.907, 6.649], [1.47, 3.041, 6.579], [2.027, 3.735, 10.22], [6.19, 10.618, 5.114], [0.715, 7.654, 6.015], [8.413, 8.009, 0.866], [7.206, 5.511, 1.145]], "Si": [[3.848, 7.498, 4.381], [5.46, 10.049, 8.909], [5.848, 5.565, 5.051], [1.36, 4.845, 0.508], [3.01, 8.5, 9.447], [4.019, 1.581, 8.052], [8.27, 1.837, 7.918], [7.819, 7.312, 6.694], [1.839, 10.655, 3.728], [2.346, 2.146, 10.311], [0.792, 7.937, 4.396], [1.909, 4.493, 2.801], [7.232, 10.187, 6.28], [6.274, 0.753, 3.682], [5.83, 3.879, 7.583], [8.766, 2.413, 3.515], [6.903, 4.402, 2.282], [1.015, 8.694, 7.271], [1.211, 10.446, 0.649]]}}, "run_times": ["a learned potential's quench at 7 K/ps in LAMMPS, 4 melts to a run, 4 runs (401 atoms): 2,984 to 4,747 s each on 4 vCPUs (AMD EPYC).", "a learned potential's quench of 6 small cells in LAMMPS (79 atoms): 210 s on 4 vCPUs (AMD EPYC).", "r²SCAN relaxation, 6 runs (79 to 82 atoms): 27 to 75 s each on 16 vCPUs (AMD EPYC, Intel Xeon).", "r²SCAN single point, 6 runs (79 to 82 atoms): 8 to 18 s each on 16 vCPUs (AMD EPYC, Intel Xeon).", "HSE06 single point, 6 runs (79 to 82 atoms): 19 to 38 s each on 16 vCPUs (AMD EPYC, Intel Xeon)."]}